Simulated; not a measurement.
{"formula": "FrTl2In", "space_group": "P2_1/m", "property": "plasma frequency and Fermi velocity", "method": {"name": "r²SCAN", "program": "The DFT code and BoltzTraP2 26.3.1", "known_error": "In our tests on 28 metals, its plasma frequencies missed the measured ones by 13% in the median and were mostly too high, most of all in the magnets Fe and FeSn, at 1.7 and 2.6 times the measured."}, "notes": ["BoltzTraP2 interpolated the bands from 1350 irreducible k-points. The sums over the Fermi surface are at 300 K, without spin–orbit coupling. The plasma frequency is Drude's, unscreened. All electrons are taken to have one mean free path λ, which isn't calculated. Correlations that make electrons heavier are left out.", "The remaining notes are on the crystal's structure and ground state.", "Nearly all the compounds of Fr from which the hull is built are copies of like elements' compounds, so a missing competing phase is likelier than usual."], "values": {"plasma_frequency_eV": 3.8, "rms_fermi_velocity_1e5_m_per_s": 6.44, "resistivity_times_mean_free_path_1e-16_ohm_m2": 24.1, "lowest_plasma_frequency_eV": 1.08, "highest_plasma_frequency_eV": 5.16, "resistivity_times_mean_free_path_along_best_axis_1e-16_ohm_m2": 13.7, "resistivity_times_mean_free_path_along_worst_axis_1e-16_ohm_m2": 173}, "structure": {"cell": {"a": 6.982, "b": 5.038, "c": 9.4, "beta": 111.23}, "sites": [["Fr", "2e", 0.2053, 0.25, 0.4171], ["Tl", "2e", 0.1419, 0.25, 0.8952], ["Tl", "2e", 0.5973, 0.25, 0.2071], ["In", "2e", 0.6856, 0.25, 0.8942]], "relaxed_in": "r²SCAN", "starting_structure": "a guess, made by putting other elements into another crystal's structure, with its cell estimated from like compounds, by learned potentials and a fit to DFT's volumes"}, "ground_state": {"method": "r²SCAN", "program": "dft", "energy_above_hull_meV_per_atom": 28, "magnetic_order": "none"}, "notes_on_the_results": {"notes": ["The plasma frequency is 5.16 eV along b, 3.93 along a and 1.08 normal to the ab plane, with a root mean square of 3.80. On their own k-mesh, these sums have 0.51 states per eV and atom at the Fermi level.", "The resistivity times λ is 13.7 × 10⁻¹⁶ Ω m² along b, 21.9 along a and 173 normal to the ab plane, with a harmonic mean of 24.1."]}, "run_times": {"this_property": ["r²SCAN single point with band energies, 7 runs (8 atoms, 168 k-points): from 18 s (bands at 72 k-points) to 2.6 min (bands at 1,350 k-points) on 16 vCPUs (Intel Xeon), summing to 6.5 min.", "BoltzTraP2, band interpolation and Boltzmann transport, 4 runs (8 atoms, 5 bands): from 3 s (72 irreducible k-points) to 8 s (1,350 irreducible k-points) on 4 vCPUs (AMD EPYC), summing to 20 s.", "Together these used 1.7 vCPU-hours."]}}